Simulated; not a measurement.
{"property": "energy of slip along a plane", "host": "RuAl", "host_structure": "B2", "slip": "slip by [0 0 1] on (1 1 0)", "series": ["The slip by [0 0 1] on (1 1 0) in B2 crystals", "Slip in B2 RuAl"], "definition": "It's the generalised stacking-fault energy: the excess over the perfect crystal, for each unit of area, as the crystal above a plane slips on that below. Its highest value is the unstable fault energy, and isn't a dislocation's Peierls barrier. On the straight path the atoms and the cell relax only along the normal. Its second half mirrors its first. On the free path they also relax sideways, at right angles to the vector. No atom relaxes along the vector, and the plane keeps its smallest cell, so a lower route may exist.", "method": "r²SCAN, with plane waves and PAW, in a leaning periodic cell of 20 atoms with no vacuum, and one slip plane in its 21 Å. The learned potential PET-MAD mapped 121 shifts, up to 1.0 Å to either side of the straight path. Its lowest route gave the free path's starts. The plane waves faded out smoothly about a cutoff of 450 eV, with Gaussian smearing of 0.2 eV, and energies are taken to zero width. It was relaxed on 11×8×2 (generalised) k-points, and its energy is on 19×13×2 (generalised). The DFT code's search for lower electronic states ran on each final structure, and included magnetic ones. PBEsol, RPBE and LDA repeated the highest points as single points on r²SCAN's structures, at 360, 360 and 360 eV. The structures were scaled by 0.998 for PBEsol, 1.013 for RPBE and 0.990 for LDA, which brings the pure host to that functional's own volume. There is no spin–orbit coupling, and no vibration or temperature. Neighbours are listed out to 3.15 Å, or to 1.22 times the nearest one's distance if that is more.", "known_errors": "The energy of slip hasn't been checked against measurements. Cells half as long again moved six curves' tops by 0.3% on average. A search on a wider grid, with about four times the points, found no lower unbroken path for any of 20 curves drawn at random.", "doubts": ["Some of these results are doubtful; see the notes after them."], "geometry_r2SCAN": {"vector_in_the_printed_cells_ang": [-2.983, 0.0, 0.0], "its_length_ang": 2.983, "gap_between_the_atomic_planes_ang": 2.109}, "straight_path": {"highest_energy_mJ_per_m2": {"r2SCAN": 1130, "PBEsol": 1235, "RPBE": 1058, "LDA": 1255}, "agreement": "The methods agree on the sign. They span 197, or 17% of their mean size.", "its_share_of_the_vector": 0.5, "steepest_slope_r2SCAN_GPa": 17.1, "curve_r2SCAN": {"share_of_the_vector": [0.1, 0.2, 0.3, 0.4, 0.5], "energy_mJ_per_m2": [261, 748, 1043, 1117, 1130], "restoring_stress_GPa": [15.21, 14.43, 6.08, 1.13, 0.0], "expansion_along_the_normal_ang": [0.04, 0.14, 0.22, 0.29, 0.31], "largest_moment_muB": [0.0, 0.0, 0.24, 0.38, 0.39], "shortest_distance_across_the_plane_ang": ["Ru–Al 2.47", "Ru–Al 2.45", "Ru–Al 2.45", "Ru–Al 2.45", "Al–Ru 2.44"]}, "at_the_highest_point_r2SCAN": {"on_the_coarser_mesh_mJ_per_m2": 1147, "nearest_inequivalent_atoms": [{"element": "Ru", "height_ang": -3.19, "neighbours_ang": "2 Al at 2.470, 6 Al at 2.583, 2 Ru at 2.954, 2 Ru at 2.983, 2 Ru at 3.102", "bader_charge_e": -2.39, "moment_muB": 0.03}, {"element": "Al", "height_ang": -3.13, "neighbours_ang": "4 Ru at 2.584, 2 Ru at 2.595, 2 Ru at 2.675, 2 Al at 2.848, 2 Al at 2.983, 2 Al at 3.021", "bader_charge_e": 2.11, "moment_muB": -0.0}, {"element": "Al", "height_ang": -1.22, "neighbours_ang": "1 Ru at 2.441, 2 Ru at 2.470, 4 Ru at 2.602, 2 Al at 2.848, 2 Al at 2.983", "bader_charge_e": 1.98, "moment_muB": -0.01}, {"element": "Ru", "height_ang": -0.91, "neighbours_ang": "1 Al at 2.441, 4 Al at 2.602, 2 Al at 2.675, 2 Ru at 2.983, 2 Ru at 3.102", "bader_charge_e": -1.7, "moment_muB": 0.39}, {"element": "Ru", "height_ang": 1.22, "neighbours_ang": "1 Al at 2.441, 4 Al at 2.602, 2 Al at 2.675, 2 Ru at 2.983, 2 Ru at 3.102", "bader_charge_e": -1.7, "moment_muB": 0.39}, {"element": "Al", "height_ang": 1.53, "neighbours_ang": "1 Ru at 2.441, 2 Ru at 2.470, 4 Ru at 2.602, 2 Al at 2.848, 2 Al at 2.983", "bader_charge_e": 1.98, "moment_muB": -0.01}], "cell_ang": [[2.983, 0.0, 0.0], [0.0, 4.219, 0.0], [-1.492, 0.0, 21.407]], "atoms_ang": ["Ru 0.000 2.109 1.038", "Al 1.492 0.000 1.022", "Ru 0.000 0.000 3.127", "Al 1.492 2.109 3.158", "Ru 0.000 2.109 5.270", "Al 1.492 0.000 5.231", "Ru 0.000 0.000 7.339", "Al 1.492 2.109 7.394", "Ru 0.000 2.109 9.614", "Al 1.492 0.000 9.307", "Ru 1.492 0.000 11.748", "Al 0.000 2.109 12.055", "Ru 1.492 2.109 14.023", "Al 0.000 0.000 13.968", "Ru 1.492 0.000 16.091", "Al 0.000 2.109 16.131", "Ru 1.492 2.109 18.235", "Al 0.000 0.000 18.204", "Ru 1.492 0.000 20.324", "Al 0.000 2.109 20.340"]}}, "free_path": {"highest_energy_mJ_per_m2": {"r2SCAN": 1025, "PBEsol": 1036, "RPBE": 914, "LDA": 1059}, "agreement": "The methods agree on the sign. They span 145, or 14% of their mean size.", "its_share_of_the_vector": 0.3, "curve_r2SCAN": {"share_of_the_vector": [0.1, 0.2, 0.3, 0.4, 0.5, 0.6, 0.7, 0.8, 0.9], "energy_mJ_per_m2": [261, 748, 1025, 767, 613, 767, 1025, 748, 261], "restoring_stress_GPa": [15.21, 14.45, 2.9, -9.41, 0.0, 9.41, -2.9, -14.45, -15.21], "expansion_along_the_normal_ang": [0.04, 0.14, 0.2, 0.19, 0.17, 0.19, 0.2, 0.14, 0.04], "move_to_the_side_ang": [0.0, 0.0, 0.62, 1.4, 1.55, 1.4, 0.62, 0.0, 0.0], "shortest_distance_across_the_plane_ang": ["Ru–Al 2.47", "Ru–Al 2.45", "Al–Ru 2.49", "Ru–Ru 2.51", "Ru–Ru 2.63", "Ru–Ru 2.51", "Al–Ru 2.49", "Ru–Al 2.45", "Ru–Al 2.47"]}, "at_the_highest_point_r2SCAN": {"on_the_coarser_mesh_mJ_per_m2": 1035, "nearest_inequivalent_atoms": [{"element": "Ru", "height_ang": -3.19, "neighbours_ang": "2 Al at 2.511, 4 Al at 2.581, 2 Al at 2.586, 1 Ru at 2.961, 1 Ru at 2.966, 2 Ru at 2.983, 1 Ru at 3.041, 1 Ru at 3.059", "bader_charge_e": -2.28}, {"element": "Al", "height_ang": -3.15, "neighbours_ang": "2 Ru at 2.581, 2 Ru at 2.586, 2 Ru at 2.591, 2 Ru at 2.630, 1 Al at 2.887, 1 Al at 2.904, 2 Al at 2.983, 1 Al at 3.003, 1 Al at 3.010", "bader_charge_e": 2.11}, {"element": "Al", "height_ang": -1.17, "neighbours_ang": "1 Ru at 2.490, 2 Ru at 2.511, 2 Ru at 2.573, 2 Ru at 2.607, 1 Al at 2.887, 1 Al at 2.904, 2 Al at 2.983, 1 Al at 3.048", "bader_charge_e": 2.02}, {"element": "Ru", "height_ang": -0.98, "neighbours_ang": "1 Al at 2.490, 2 Al at 2.573, 2 Al at 2.607, 2 Al at 2.630, 1 Ru at 2.775, 2 Ru at 2.983, 1 Ru at 3.041, 1 Ru at 3.059", "bader_charge_e": -1.86}, {"element": "Ru", "height_ang": 1.17, "neighbours_ang": "1 Al at 2.490, 2 Al at 2.573, 2 Al at 2.607, 2 Al at 2.630, 1 Ru at 2.775, 2 Ru at 2.983, 1 Ru at 3.041, 1 Ru at 3.059", "bader_charge_e": -1.86}, {"element": "Al", "height_ang": 1.35, "neighbours_ang": "1 Ru at 2.490, 2 Ru at 2.511, 2 Ru at 2.573, 2 Ru at 2.607, 1 Al at 2.887, 1 Al at 2.904, 2 Al at 2.983, 1 Al at 3.048", "bader_charge_e": 2.02}], "cell_ang": [[2.983, 0.0, 0.0], [0.0, 4.219, 0.0], [-0.895, -0.624, 21.291]], "atoms_ang": ["Ru 0.000 2.107 1.013", "Al 1.492 -0.002 1.004", "Ru 0.000 -0.005 3.111", "Al 1.492 2.105 3.128", "Ru 0.000 2.113 5.240", "Al 1.492 0.002 5.216", "Ru 0.000 0.000 7.322", "Al 1.492 2.106 7.358", "Ru 0.000 2.097 9.524", "Al 1.492 0.008 9.341", "Ru 2.088 3.603 11.676", "Al 0.597 1.473 11.860", "Ru 2.088 1.481 13.879", "Al 0.597 3.594 13.843", "Ru 2.088 3.587 15.961", "Al 0.597 1.479 15.985", "Ru 2.088 1.486 18.090", "Al 0.597 3.595 18.073", "Ru 2.088 3.594 20.188", "Al 0.597 1.483 20.197"]}}, "perfect_crystal_r2SCAN": {"space_group": "Pm-3m (221)", "unstrained_cell_to_which_the_indices_refer": {"a_ang": 2.983, "b_ang": 2.983, "c_ang": 2.983, "alpha": 90.0, "beta": 90.0, "gamma": 90.0}, "bulk_modulus_at_fixed_shape_and_sites_GPa": 220, "atoms": [{"element": "Ru", "neighbours_ang": "8 Al at 2.584, 6 Ru at 2.983", "bader_charge_e": -2.12}, {"element": "Al", "neighbours_ang": "8 Ru at 2.584, 6 Al at 2.983", "bader_charge_e": 2.12}]}, "notes_on_the_results": {"doubts": ["r²SCAN gave atoms moments of up to 0.39 μB, though the host isn't a magnet. It tends to overstate metals' magnetism.", "The free path has a cusp or a jump between two of its points, so its true top may lie between them."]}, "run_times": ["r²SCAN relaxation of the perfect crystal, in the DFT code (2 atoms): 15 s on 8 vCPUs (AMD EPYC).", "a search of paths of slip on the learned potential PET-MAD (12 atoms): 22 s on 16 vCPUs (AMD EPYC).", "r²SCAN single points of the perfect crystal, in the DFT code (20 atoms): 61 s on 8 vCPUs (AMD EPYC).", "r²SCAN relaxations and single points along a slip, in the DFT code, 3 runs (20 atoms): 512 to 1,695 s each on 16 vCPUs (AMD EPYC).", "PBEsol search for the perfect crystal's volume, in the DFT code (2 atoms): 6 s on 8 vCPUs (AMD EPYC).", "PBEsol single points on r²SCAN's structures, in the DFT code (20 atoms): 80 s on 16 vCPUs (AMD EPYC).", "RPBE search for the perfect crystal's volume, in the DFT code (2 atoms): 9 s on 8 vCPUs (AMD EPYC).", "RPBE single points on r²SCAN's structures, in the DFT code (20 atoms): 100 s on 16 vCPUs (AMD EPYC).", "LDA search for the perfect crystal's volume, in the DFT code (2 atoms): 6 s on 8 vCPUs (AMD EPYC).", "LDA single points on r²SCAN's structures, in the DFT code (20 atoms): 75 s on 16 vCPUs (AMD EPYC)."]}